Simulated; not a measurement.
{"title": "Ordered monolayers of R–NH₂ (R = octadecyl) on bare rutile GeO₂(110)", "method": "Plane-wave PAW DFT in VASP 6.6.1, at 0 K with no vibrations. rev-vdW-DF2 relaxed the structures, and r²SCAN+rVV10, optB88-vdW and BEEF-vdW are single points on those. The three vdW-DFs use VASP's recommended PAW datasets at 500 eV, and r²SCAN+rVV10 harder ones at 600 eV. The single points have real-space projectors, a dipole correction and on a metal a finer mesh of k-points than the relaxations. Smearing is Gaussian, of 0.15 eV on a metal and otherwise 0.03, and energies are extrapolated to none. At each density, rigid molecules with extended chains were packed from random starts, the learned potential PET-MAD-S with D3 relaxed and varied the best of those, and DFT relaxed the lowest few. The free molecule is the lowest of up to four conformers, with its chain extended. A second search on the potential began from the lowest arrangements of the heads and their protons that it had found with ethyl tails.", "known_errors": "This kind of calculation missed our marks against measured monolayers, each of which was compared at its measured density, or else at the one with the lowest energy per molecule. For 33 layers the change of work function was off by 0.5 to 0.6 eV (69 to 87%, by the functional), mostly too negative, which is about as poor as guessing one value. Only 8 of those were measured from a clean face, and there rev-vdW-DF2 was off by 0.4 eV (56%). The tilts of 22 were off by 23° (109%), mostly too large. The thicknesses of 13 were off by 18%, and the densities of 18 by 19%, both mostly too small. The energies are unchecked. A second, harder search of 55 random layers found a packing over 0.1 eV lower for 3 of them, by up to 0.3 eV (16%). It moved their changes of work function, which depend strongly on the packing, by about 0.14 eV (12%) on average, and by up to 1.6 eV. Finer k-points moved 16 layers' energies by at most 0.02 eV (0.3% on average). The layer is a perfect crystal with at most three molecules in its cell, on a flat face. So small a cell can space the heads unevenly, which overstates a layer's crowding. A real layer has disordered chains, domains and pinholes, and may rebuild the face, as thiolates do on Cu, Ag and Au by binding adatoms. The search started from the stated form of the head, with acidic protons free to move, so another form may be lower. No barrier to forming the layer, or to its falling apart, was calculated. The energies leave out the entropy that a gas loses on binding, and any solvent, so they don't by themselves say which density forms. ", "face": {"name": "bare rutile GeO₂(110)", "made": "The slab was cut from the bulk crystal, with 4 trilayers, of which the lowest 2 are held. Its back is bare and relaxed. It keeps the lattice constants of r²SCAN+rVV10, and was relaxed again in each layer's own cell.", "caveat": "Binding on this face changes with the number of layers. On the bare slab, split water is bound about 0.1 eV (7%) more weakly than with five or six."}, "molecule": {"formula": "C₁₈H₃₉N", "smiles": "NCCCCCCCCCCCCCCCCCC", "R": "octadecyl"}, "equation": "R–NH₂ → RNH₂*", "notation": "* marks what is on the face, and a negative energy is downhill from the clean face and the gas. A tilt is from the face's normal, and the thickness runs from the clean face's highest atom to each molecule's highest, both other than H, and is averaged over the cell's molecules. The change of work function is that of the vacuum level over the face, against that under the slab. It leaves out band bending.", "layers": [{"molecules_per_nm²": 4.2, "area_per_molecule_Å²": 23.8, "molecules_in_the_cell": 3, "k_points": "2×3", "energy_of_the_equation_per_molecule_eV": {"rev-vdW-DF2": -2.82, "r²SCAN+rVV10": -2.98, "optB88-vdW": -3.47, "BEEF-vdW": -2.25}, "energy_per_area_in_rev-vdW-DF2_eV_per_nm²": -11.9, "change_of_work_function_eV": {"rev-vdW-DF2": -2.98, "r²SCAN+rVV10": -3.05, "optB88-vdW": -2.99, "BEEF-vdW": -2.97}, "tilt_of_each_tail_degrees": [43, 41, 43], "thickness_Å": 18.4, "gauche_bonds_within_the_cell's_tails": 0, "each_molecule's_bonds_to_the_face_Å": ["none", "N–Ge 2.09", "N–Ge 2.06"], "packings_relaxed_with_the_potential": 234, "DFT's_other_packings_above_it_eV_per_molecule": [0.01, 0.03], "notes_on_the_results": {"doubts": ["Not every molecule has a bond to the face, going by distances."]}}, {"molecules_per_nm²": 3.74, "area_per_molecule_Å²": 26.8, "molecules_in_the_cell": 2, "k_points": "2×3", "energy_of_the_equation_per_molecule_eV": {"rev-vdW-DF2": -2.95, "r²SCAN+rVV10": -3.18, "optB88-vdW": -3.61, "BEEF-vdW": -2.32}, "energy_per_area_in_rev-vdW-DF2_eV_per_nm²": -11.0, "change_of_work_function_eV": {"rev-vdW-DF2": -3.24, "r²SCAN+rVV10": -3.32, "optB88-vdW": -3.25, "BEEF-vdW": -3.23}, "tilt_of_each_tail_degrees": [48, 48], "thickness_Å": 16.5, "gauche_bonds_within_the_cell's_tails": 0, "each_molecule's_bonds_to_the_face_Å": ["N–Ge 2.11", "N–Ge 2.11"], "packings_relaxed_with_the_potential": 236, "DFT's_other_packings_above_it_eV_per_molecule": [0.04, 0.17]}, {"molecules_per_nm²": 2.8, "area_per_molecule_Å²": 35.7, "molecules_in_the_cell": 1, "k_points": "3×3", "energy_of_the_equation_per_molecule_eV": {"rev-vdW-DF2": -3.22, "r²SCAN+rVV10": -3.47, "optB88-vdW": -3.9, "BEEF-vdW": -2.5}, "energy_per_area_in_rev-vdW-DF2_eV_per_nm²": -9.0, "change_of_work_function_eV": {"rev-vdW-DF2": -2.76, "r²SCAN+rVV10": -2.82, "optB88-vdW": -2.76, "BEEF-vdW": -2.75}, "tilt_of_each_tail_degrees": [61], "thickness_Å": 11.9, "gauche_bonds_within_the_cell's_tails": 0, "each_molecule's_bonds_to_the_face_Å": ["N–Ge 2.10"], "packings_relaxed_with_the_potential": 239, "DFT's_other_packings_above_it_eV_per_molecule": [0.0, 0.09]}], "between_the_densities": {"molecules_per_nm²_with_the_lowest_energy_per_molecule": {"rev-vdW-DF2": 2.8, "r²SCAN+rVV10": 2.8, "optB88-vdW": 2.8, "BEEF-vdW": 2.8}, "one_density_is_within_0.05_eV_of_the_lowest_in_every_method": true, "energy_of_each_added_molecule_eV": {"from 2.80 to 3.74 per nm²": {"rev-vdW-DF2": -2.2, "r²SCAN+rVV10": -2.3, "optB88-vdW": -2.7, "BEEF-vdW": -1.8}, "from 3.74 to 4.20 per nm²": {"rev-vdW-DF2": -1.8, "r²SCAN+rVV10": -1.4, "optB88-vdW": -2.4, "BEEF-vdW": -1.6}}, "note": "An added molecule's energy is a small difference between two layers, which magnifies their errors several times."}, "structure_of_one_layer": {"molecules_per_nm²": 3.74, "cell_Å": [[-8.294, 1.68, 0.0], [1.318, -6.722, 0.0], [0.0, 0.0, 54.0]], "atoms_Å": ["O -4.15 0.84 1.00 held", "Ge -2.33 -1.68 2.46 held", "Ge -1.67 -5.04 2.07 held", "O -1.84 0.10 2.16 held", "O -2.81 -3.46 2.16 held", "O -4.15 0.84 3.44 held", "O -2.33 -1.68 4.26 held", "Ge -4.15 0.84 5.28 held", "Ge -3.49 -2.52 5.51 held", "O -2.38 -4.05 5.39 held", "O -0.95 -6.03 5.39 held", "O -2.33 -1.68 6.68 held", "O -4.16 0.85 7.26", "Ge -2.34 -1.67 8.67", "Ge -1.66 -5.02 8.44", "O -1.88 0.15 8.56", "O -2.79 -3.50 8.59", "O -4.14 0.83 9.66", "O -2.37 -1.65 10.54", "Ge -4.16 0.86 11.44", "Ge -3.51 -2.49 11.89", "O -2.42 -4.09 11.74", "O -1.03 -6.01 11.82", "O -2.29 -1.72 13.03", "O -0.51 -4.20 1.00 held", "Ge -0.00 -0.00 2.46 held", "Ge 0.66 -3.36 2.07 held", "O -6.49 -3.26 2.16 held", "O -0.49 -1.78 2.16 held", "O -0.51 -4.20 3.44 held", "O -0.00 -0.00 4.26 held", "Ge -0.51 -4.20 5.28 held", "Ge -1.16 -0.84 5.51 held", "O -0.06 -2.37 5.39 held", "O -6.92 -2.67 5.39 held", "O -0.00 -0.00 6.68 held", "O -0.50 -4.18 7.29", "Ge -0.01 0.01 8.68", "Ge 0.65 -3.35 8.55", "O -6.53 -3.21 8.57", "O -0.46 -1.81 8.61", "O -0.52 -4.22 9.77", "O -0.04 0.05 10.56", "Ge -0.55 -4.19 11.67", "Ge -1.19 -0.83 11.86", "O -0.06 -2.37 11.72", "O -6.96 -2.61 11.84", "O 0.00 0.00 13.04", "O -6.47 -0.84 1.00 held", "Ge -4.65 -3.36 2.46 held", "Ge -5.31 0.00 2.07 held", "O -4.17 -1.58 2.16 held", "O -5.14 -5.14 2.16 held", "O -6.47 -0.84 3.44 held", "O -4.65 -3.36 4.26 held", "Ge -6.47 -0.84 5.28 held", "Ge -5.82 -4.20 5.51 held", "O -6.03 0.99 5.39 held", "O -4.60 -0.99 5.39 held", "O -4.65 -3.36 6.68 held", "O -6.50 -0.84 7.29", "Ge -4.66 -3.35 8.67", "Ge -5.33 -0.01 8.45", "O -4.21 -1.53 8.55", "O -5.11 -5.18 8.59", "O -6.45 -0.84 9.78", "O -4.69 -3.29 10.55", "Ge -6.48 -0.80 11.70", "Ge -5.83 -4.15 11.87", "O -5.99 1.03 11.72", "O -4.61 -0.89 11.84", "O -4.67 -3.32 13.04", "N -0.57 -4.13 13.78", "C -1.61 -4.71 14.65", "C -1.46 -4.21 16.09", "C -1.73 -2.72 16.27", "C -1.65 -2.27 17.73", "C -1.97 -0.79 17.93", "C -1.93 -0.37 19.40", "C -2.29 1.10 19.63", "C -2.25 1.52 21.10", "C -2.59 2.99 21.33", "C -2.53 3.41 22.80", "C -2.86 4.88 23.03", "C -2.79 5.29 24.50", "C -3.12 6.77 24.74", "C -3.05 7.18 26.21", "C -3.38 8.65 26.43", "C -3.32 9.09 27.90", "C -3.67 10.57 28.09", "C -3.62 11.02 29.55", "H 0.34 -4.56 14.01", "H -0.59 -3.11 13.91", "H -1.53 -5.80 14.59", "H -2.58 -4.38 14.25", "H -2.16 -4.78 16.73", "H -0.44 -4.46 16.46", "H -2.73 -2.48 15.85", "H -1.03 -2.11 15.67", "H -0.64 -2.49 18.12", "H -2.35 -2.88 18.33", "H -2.97 -0.58 17.51", "H -1.26 -0.18 17.35", "H -0.92 -0.57 19.82", "H -2.63 -1.00 19.98", "H -3.30 1.30 19.22", "H -1.60 1.74 19.05", "H -2.95 0.88 21.68", "H -1.24 1.31 21.51", "H -1.90 3.62 20.74", "H -3.61 3.19 20.93", "H -3.23 2.78 23.39", "H -1.52 3.19 23.20", "H -2.16 5.51 22.44", "H -3.87 5.10 22.63", "H -1.78 5.07 24.89", "H -3.48 4.66 25.09", "H -4.13 6.98 24.34", "H -2.43 7.40 24.15", "H -2.04 6.97 26.60", "H -3.74 6.55 26.80", "H -2.70 9.28 25.83", "H -4.40 8.86 26.04", "H -2.30 8.90 28.29", "H -4.00 8.46 28.50", "H -2.99 11.19 27.48", "H -4.69 10.75 27.69", "H -2.61 10.86 29.98", "H -4.33 10.45 30.17", "H -3.86 12.09 29.65", "N -6.61 -0.50 13.78", "C -5.41 -0.17 14.58", "C -5.75 0.19 16.02", "C -6.41 1.56 16.20", "C -6.47 1.98 17.67", "C -6.87 3.44 17.88", "C -6.83 3.86 19.35", "C -7.15 5.33 19.59", "C -7.09 5.74 21.06", "C -7.40 7.21 21.30", "C -7.33 7.62 22.78", "C -7.65 9.10 23.02", "C -7.59 9.50 24.49", "C -7.92 10.97 24.73", "C -7.85 11.39 26.20", "C -8.19 12.86 26.43", "C -8.13 13.30 27.89", "C -8.48 14.77 28.09", "C -8.42 15.22 29.55", "H -7.04 -1.31 14.23", "H -7.28 0.31 13.78", "H -4.94 0.69 14.09", "H -4.72 -1.03 14.52", "H -6.38 -0.61 16.47", "H -4.81 0.17 16.60", "H -7.43 1.56 15.76", "H -5.85 2.31 15.62", "H -5.48 1.82 18.13", "H -7.16 1.32 18.23", "H -7.89 3.61 17.47", "H -6.19 4.09 17.29", "H -5.82 3.63 19.76", "H -7.53 3.23 19.93", "H -8.15 5.57 19.19", "H -6.44 5.96 19.01", "H -7.79 5.11 21.65", "H -6.08 5.51 21.46", "H -6.69 7.84 20.72", "H -8.41 7.44 20.90", "H -8.03 6.99 23.36", "H -6.32 7.40 23.17", "H -6.95 9.72 22.43", "H -8.66 9.32 22.62", "H -6.58 9.28 24.89", "H -8.29 8.87 25.07", "H -8.93 11.19 24.34", "H -7.23 11.61 24.14", "H -6.84 11.17 26.60", "H -8.55 10.76 26.79", "H -7.49 13.49 25.83", "H -9.20 13.07 26.03", "H -7.11 13.10 28.29", "H -8.81 12.67 28.49", "H -7.79 15.39 27.48", "H -9.49 14.96 27.68", "H -7.42 15.06 29.98", "H -9.14 14.66 30.16", "H -8.66 16.29 29.65"]}, "run_times": ["rev-vdW-DF2 relaxation of a molecule in VASP, with the learned potential PET-MAD-S choosing the steps, 2 runs (58 atoms): 467 to 495 s each on 32 vCPUs (AMD EPYC).", "single points of a molecule in VASP, in rev-vdW-DF2, optB88-vdW, BEEF-vdW (58 atoms): 461 s on 32 vCPUs (AMD EPYC).", "single points of a molecule in VASP, in r²SCAN+rVV10 (58 atoms): 605 s on 32 vCPUs (AMD EPYC).", "search over packings with the learned potential PET-MAD-S and D3, 12 runs (92 to 270 atoms): 357 to 2,236 s each on 32 vCPUs (AMD EPYC, Intel Xeon).", "rev-vdW-DF2 relaxation in VASP, with the learned potential PET-MAD-S choosing the steps, 16 runs (72 to 270 atoms): 536 to 5,958 s each on 32 vCPUs (AMD EPYC, Intel Xeon).", "single points in VASP, in rev-vdW-DF2, optB88-vdW, BEEF-vdW, 5 runs (72 to 270 atoms): 739 to 2,255 s each on 32 vCPUs (AMD EPYC, Intel Xeon).", "single points in VASP, in r²SCAN+rVV10, 6 runs (48 to 270 atoms): 962 to 3,777 s each on 32 vCPUs (AMD EPYC, Intel Xeon).", "single points in VASP, in rev-vdW-DF2, with spin, 3 runs (106 to 270 atoms): 1,075 to 4,956 s each on 32 vCPUs (AMD EPYC, Intel Xeon).", "search over packings with the learned potential PET-MAD-S and D3, 6 runs (58 to 106 atoms): 200 to 967 s each on 16 vCPUs (AMD EPYC, Intel Xeon).", "rev-vdW-DF2 relaxation in VASP, with the learned potential PET-MAD-S choosing the steps, 3 runs (48 atoms): 785 to 1,135 s each on 16 vCPUs (AMD EPYC, Intel Xeon).", "single points in VASP, in rev-vdW-DF2, optB88-vdW, BEEF-vdW (48 atoms): 2,046 s on 16 vCPUs (Intel Xeon)."]}